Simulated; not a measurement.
{"title": "Ordered monolayers of R–Si(OH)₃ (R = phenyl) on hydroxylated α-Al₂O₃(1-102), with 4.1 terminal OH and 4.1 bridging OH per nm²", "method": "Plane-wave PAW DFT in VASP 6.6.1, at 0 K with no vibrations. rev-vdW-DF2 relaxed the structures, and r²SCAN+rVV10, optB88-vdW and BEEF-vdW are single points on those. The three vdW-DFs use VASP's recommended PAW datasets at 500 eV, and r²SCAN+rVV10 harder ones at 600 eV. The single points have real-space projectors, a dipole correction and on a metal a finer mesh of k-points than the relaxations. Smearing is Gaussian, of 0.15 eV on a metal and otherwise 0.03, and energies are extrapolated to none. At each density, rigid molecules with extended chains were packed from random starts, the learned potential PET-MAD-S with D3 relaxed and varied the best of those, and DFT relaxed the lowest few. The free molecule is the lowest of up to four conformers, with its chain extended.", "known_errors": "This kind of calculation missed our marks against measured monolayers, each of which was compared at its measured density, or else at the one with the lowest energy per molecule. For 33 layers the change of work function was off by 0.5 to 0.6 eV (69 to 87%, by the functional), mostly too negative, which is about as poor as guessing one value. Only 8 of those were measured from a clean face, and there rev-vdW-DF2 was off by 0.4 eV (56%). The tilts of 22 were off by 23° (109%), mostly too large. The thicknesses of 13 were off by 18%, and the densities of 18 by 19%, both mostly too small. The energies are unchecked. A second, harder search of 55 random layers found a packing over 0.1 eV lower for 3 of them, by up to 0.3 eV (16%). It moved their changes of work function, which depend strongly on the packing, by about 0.14 eV (12%) on average, and by up to 1.6 eV. Finer k-points moved 16 layers' energies by at most 0.02 eV (0.3% on average). The layer is a perfect crystal with at most three molecules in its cell, on a flat face. So small a cell can space the heads unevenly, which overstates a layer's crowding. A real layer has disordered chains, domains and pinholes, and may rebuild the face, as thiolates do on Cu, Ag and Au by binding adatoms. The search started from the stated form of the head, with acidic protons free to move, so another form may be lower. No barrier to forming the layer, or to its falling apart, was calculated. The energies leave out the entropy that a gas loses on binding, and any solvent, so they don't by themselves say which density forms. Its silanols aren't condensed with each other, as a real silane layer's partly are.", "face": {"name": "hydroxylated α-Al₂O₃(1-102), with 4.1 terminal OH and 4.1 bridging OH per nm²", "made": "The slab was cut from the bulk crystal, with 3 layers of five planes, of which the lowest is held. Water was split on it, at places that were sought with the learned potential PET-MAD and ranked in r²SCAN+rVV10. Its back has the same ending, which is held too. It keeps the lattice constants of r²SCAN+rVV10, and was relaxed again in each layer's own cell.", "known_error": "The values are for the face as it was prepared, unless a doubt says otherwise."}, "molecule": {"formula": "C₆H₈O₃Si", "smiles": "O[Si](O)(O)c1ccccc1", "R": "phenyl"}, "equation": "O–H* + R–Si(OH)₃ → O–Si(OH)₂R* + H₂O", "notation": "* marks what is on the face, and a negative energy is downhill from the clean face and the gas. A tilt is from the face's normal, and the thickness runs from the clean face's highest atom to each molecule's highest, both other than H, and is averaged over the cell's molecules. The change of work function is that of the vacuum level over the face, against that under the slab. It leaves out band bending.", "layers": [{"molecules_per_nm²": 4.11, "area_per_molecule_Å²": 24.3, "molecules_in_the_cell": 2, "k_points": "3×3", "energy_of_the_equation_per_molecule_eV": {"rev-vdW-DF2": -2.27, "r²SCAN+rVV10": -2.49, "optB88-vdW": -2.53, "BEEF-vdW": -1.76}, "energy_per_area_in_rev-vdW-DF2_eV_per_nm²": -9.3, "change_of_work_function_eV": {"rev-vdW-DF2": -0.17, "r²SCAN+rVV10": -0.13, "optB88-vdW": -0.16, "BEEF-vdW": -0.12}, "tilt_of_each_tail_degrees": [33, 31], "thickness_Å": 5.0, "each_molecule's_bonds_to_the_face_Å": ["Si–O 1.62, O–Al 1.90", "Si–O 1.66, O–Al 1.80"], "packings_relaxed_with_the_potential": 78, "DFT's_other_packings_above_it_eV_per_molecule": [0.19, 0.2], "doubts": ["Some of these results are doubtful; see the notes after them."], "notes_on_the_results": {"doubts": ["Protons moved as it relaxed. In each cell the molecules have given 1 to the face, where by the equation they give none. The values are of the relaxed structure."]}}], "structure_of_one_layer": {"molecules_per_nm²": 4.11, "cell_Å": [[-1.755, 6.763, 0.0], [-6.614, -2.254, 0.0], [0.0, 0.0, 42.0]], "atoms_Å": ["O -1.61 0.01 1.74 held", "H -1.49 0.60 1.00 held", "O -1.78 5.16 3.03 held", "H -2.17 5.82 2.36 held", "O -2.25 2.51 3.12 held", "Al -2.32 0.65 3.25 held", "Al -5.60 -0.57 3.58 held", "O -6.41 1.12 4.07 held", "O -0.55 0.90 4.11 held", "Al -1.32 2.54 4.81 held", "Al -4.60 1.47 4.88 held", "O -2.81 1.32 5.22 held", "O -4.79 -0.46 5.23 held", "O -4.89 4.41 6.56", "O -2.88 6.23 6.57", "Al -6.39 3.18 6.92", "Al -5.51 -0.20 6.94", "O -2.96 2.60 7.65", "O -3.70 0.09 7.68", "Al -5.33 5.15 8.39", "Al -4.44 1.76 8.40", "O -5.53 3.22 8.73", "O -5.95 0.54 8.74", "O -1.83 3.13 10.07", "O -8.03 3.62 10.06", "Al -6.24 3.48 10.42", "Al -2.86 4.61 10.47", "O -6.09 1.79 11.25", "O -6.83 -0.72 11.25", "Al -0.99 3.24 12.04", "Al -4.35 2.11 11.98", "O -4.42 0.17 12.32", "O -2.51 1.98 12.21", "H -2.21 1.34 12.90", "O -0.82 0.29 13.65", "O -5.80 2.26 1.74 held", "H -5.67 2.85 1.00 held", "O -4.21 0.65 3.03 held", "H -4.60 1.31 2.36 held", "O -6.43 4.76 3.12 held", "Al -6.50 2.91 3.25 held", "Al -3.17 3.94 3.58 held", "O -3.98 5.63 4.07 held", "O -4.73 3.15 4.11 held", "Al -5.50 4.80 4.81 held", "Al -2.17 5.98 4.88 held", "O -6.99 3.58 5.22 held", "O -2.37 4.05 5.23 held", "O -0.71 2.15 6.55", "O -5.30 1.71 6.58", "Al -2.21 0.92 6.92", "Al -3.08 4.31 6.94", "O -7.13 4.86 7.65", "O -1.27 4.60 7.65", "Al -1.15 2.89 8.37", "Al -2.02 6.27 8.37", "O -1.35 0.97 8.72", "O -3.51 5.04 8.74", "O -4.27 -1.35 10.13", "O -3.88 1.32 10.13", "Al -2.03 1.25 10.42", "Al -5.38 0.11 10.46", "O -1.92 -0.44 11.19", "O -4.42 3.80 11.17", "Al -5.11 5.42 11.89", "Al -1.94 6.53 12.01", "O -2.03 4.69 12.16", "O -6.66 4.26 12.29", "H -6.37 3.59 12.97", "O -4.77 2.68 13.63", "Si -4.24 3.85 14.61", "O -4.47 5.29 13.67", "O -2.71 3.95 15.13", "C -5.30 3.88 16.14", "C -6.48 3.11 16.19", "C -7.24 3.03 17.36", "C -6.81 3.70 18.51", "C -5.64 4.47 18.48", "C -4.89 4.56 17.30", "H -3.71 5.96 13.83", "H -1.94 3.71 14.54", "H -6.80 2.55 15.31", "H -8.15 2.43 17.37", "H -7.40 3.64 19.43", "H -5.31 5.01 19.37", "H -3.98 5.16 17.29", "Si -0.34 1.56 14.60", "O -0.60 2.94 13.77", "O 1.31 1.61 14.80", "C -1.23 1.45 16.23", "C -0.58 1.76 17.44", "C -1.29 1.79 18.64", "C -2.66 1.53 18.66", "C -3.32 1.21 17.47", "C -2.61 1.16 16.27", "H 1.79 2.23 13.22", "H 1.78 0.89 15.28", "H 0.49 1.98 17.44", "H -0.76 2.04 19.57", "H -3.22 1.59 19.59", "H -4.39 1.02 17.47", "H -3.15 0.91 15.35"]}, "run_times": ["rev-vdW-DF2 relaxation of a molecule in VASP, with the learned potential PET-MAD-S choosing the steps, 2 runs (18 atoms): 277 to 341 s each on 32 vCPUs (AMD EPYC).", "single points of a molecule in VASP, in rev-vdW-DF2, optB88-vdW, BEEF-vdW (18 atoms): 422 s on 32 vCPUs (AMD EPYC).", "single points of a molecule in VASP, in r²SCAN+rVV10 (18 atoms): 349 s on 32 vCPUs (Intel Xeon).", "rev-vdW-DF2 relaxation of a molecule in VASP, with the learned potential PET-MAD-S choosing the steps (3 atoms): 206 s on 8 vCPUs (AMD EPYC).", "single points of a molecule in VASP, in rev-vdW-DF2, optB88-vdW, BEEF-vdW (3 atoms): 410 s on 8 vCPUs (AMD EPYC).", "single points of a molecule in VASP, in r²SCAN+rVV10 (3 atoms): 295 s on 8 vCPUs (AMD EPYC).", "search over packings with the learned potential PET-MAD-S and D3 (102 atoms): 674 s on 32 vCPUs (Intel Xeon).", "rev-vdW-DF2 relaxation in VASP, with the learned potential PET-MAD-S choosing the steps, 6 runs (72 to 102 atoms): 271 to 1,243 s each on 32 vCPUs (AMD EPYC, Intel Xeon).", "single points in VASP, in rev-vdW-DF2, optB88-vdW, BEEF-vdW, 2 runs (72 to 102 atoms): 565 to 1,415 s each on 32 vCPUs (AMD EPYC, Intel Xeon).", "single points in VASP, in r²SCAN+rVV10, 2 runs (72 to 102 atoms): 506 to 656 s each on 32 vCPUs (AMD EPYC).", "single points in VASP, in rev-vdW-DF2, with spin (102 atoms): 648 s on 32 vCPUs (AMD EPYC)."]}